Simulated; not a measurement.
{"subject": "Diffusion of F along the coincidence interface of Mo(110) with Si-terminated 3C-SiC(111)", "series": ["Solutes and the host's own atoms diffusing along the coincidence interface of Mo(110) with Si-terminated 3C-SiC(111), in which the moving element changes", "Diffusion of F along interfaces of Mo (bcc), in which the liner or cap changes"], "method": "Plane-wave PAW r²SCAN, at a cutoff of 570 eV, with no spin–orbit coupling, zero-point energy, tunnelling or entropy. The periodic cell has 150 sites and one defect, 8.2 Å from its images. Its size is fixed, as are the atoms at its second interface, 13.0 Å away through the Mo and 10.1 Å on the other side. The perfect crystal's cell has 128 sites, and meshes that are about as dense. A learned potential proposed the defect's forms and the hops between them, some of several atoms at once, from 4.5 Å into the Mo, where heights are negative, to 1.0 Å beyond the interface. The guest wasn't tried on the sites of the SiC or inside that, where it may lie lower. An optimiser of ours then relaxed on r²SCAN's forces the forms that might be lowest, and the forms and saddles of the lowest routes, aiming at 0.03 eV/Å, on 5 k-points and with a Gaussian smearing of 0.25 eV. Those runs had no spin. For some lesser hop it found only a path that stays under the route's top, and no saddle. Hops in which atoms pass from site to site in a ring round the cell were left out. Each relaxed hop was traced from end to end, in steps that move no atom by more than about 1 Å, so a short one may have no points but its ends and its top. No frequencies were calculated. Each energy is a single point on 30 k-points, with a search for lower electronic states, extrapolated from a smearing of 0.15 eV. There the program solves a few k-points and interpolates to the rest, and the search's trials take a coarser mesh. The other methods are such single points on r²SCAN's deciding structures, on 30 k-points, scaled to their own volume of Mo: PBEsol (510 eV, lengths × 0.9932) and RPBE (510 eV, lengths × 1.008). Lengths, charges and moments are r²SCAN's. A route is a chain of hops that carries F on without end, at least partly along the named direction, and its migration barrier is its highest point over that defect's lowest form. A guest and its vacancy or extra atom travel together, within about half the cell's width, so routes on which they part are left out. Each activation energy counts from the lowest state in its own cell, so where the interface binds the mover it can have a higher one than the crystal and still carry more. An activation energy adds the cost of forming that defect from the lowest state of F in the same cell, with the host's atoms taken from or given to the perfect crystal.", "known_errors": "In random cases without a gap, a second search, twice as hard and on another potential, changed the easiest direction's value by 0.03 eV on average (2% of the mean value), and by over 0.1 eV in 4 of 32, and the other direction's by 0.02 eV on average (1% of the mean value), and by over 0.1 eV in 3 of 32. In tests, mostly of metals' grain boundaries, a new search in a cell of about twice the area changed the easiest direction's value by 0.15 eV on average (8% of the mean value), and by over 0.1 eV in 7 of 12, and the other direction's by 0.13 eV on average (6% of the mean value), and by over 0.1 eV in 3 of 11. One ordered boundary or interface at 0 K isn't a real one, which is more disordered and has many routes.", "lab_check": "This sort missed its lab check, of activation energies along wires' interfaces. Differences between liners or caps were off by 0.39 eV, or 128% of their measured size. Real liners and caps are often amorphous, and ours are crystals.", "clean_interface": {"method": "r²SCAN", "surface_cells_of_wire_and_partner": [6, 5], "angle_between_their_shortest_lattice_vectors_deg": 19.5, "wire_strain_percent": 0, "partner_principal_strains_percent": [2.3, 0.2], "wire_thickness_A": 13.0, "partner_thickness_A": 10.2, "wire_atoms_in_a_full_layer": 12, "wire_atoms_added_at_the_interface": -2, "wires_outer_layers": [{"atoms": 10, "spacing_from_the_partners_first_layer_A": 1.9}], "pairs_across_the_interface": {"Mo-C": {"shortest_A": 2.52, "within_2.76_A": {"pairs_per_nm2": 11.9, "mean_A": 2.53}}, "Mo-Si": {"shortest_A": 2.52, "within_3.18_A": {"pairs_per_nm2": 35.6, "mean_A": 2.62}}}, "work_of_separation_J_m2": 4.15, "parted_face": "The faces keep the interface's own arrangement or number of atoms, so they aren't both perfect.", "work_of_adhesion_against_a_perfect_face_J_m2": 3.71, "work_of_parting_one_layer_within_the_wire_J_m2": 5.89, "found_by": "learned potentials' searches over translations and the number of the wire's atoms, with the lowest forms relaxed in r²SCAN. The orientation and termination were chosen, and the interface was kept sharp."}, "in_the_perfect_crystal": [{"defect": "F on a site", "searched": {"PET-MAD": {"starts": 5, "forms": 1}, "r²SCAN": {"forms": 1}}, "forms": [{"form": "A", "F": {"neighbours_A": {"Mo": [2.16, 2.32, 2.32, 2.33, 2.33]}, "next_atom_beyond_those_A": 3.35, "Voronoi_volume_A3": 14.7, "from_the_nearest_Mo_site_A": 1.08, "Bader_charge_e": -0.79}, "over_the_lowest_form_eV": {"r²SCAN": 0.0}}], "lowest_form_over_the_lowest_state_of_F_here_eV": {"r²SCAN": 0.0, "PBEsol": 0.0, "RPBE": 0.0}}, {"defect": "F in place of Mo, with one Mo vacancy", "not_calculated": "The learned potential put this defect's forms, and any routes that it found, over 1 eV above another's."}, {"defect": "F as an interstitial", "searched": {"PET-MAD": {"starts": 18, "forms": 1, "paths": 12}, "r²SCAN": {"forms": 1, "paths": 4}}, "forms": [{"form": "A", "F": {"neighbours_A": {"Mo": [2.03, 2.03, 2.03, 2.04]}, "next_atom_beyond_those_A": 2.9, "Voronoi_volume_A3": 11.0, "Bader_charge_e": -0.82}, "over_the_lowest_form_eV": {"r²SCAN": 0.0}}], "lowest_form_over_the_lowest_state_of_F_here_eV": {"r²SCAN": 0.35, "PBEsol": 0.41, "RPBE": 0.51}, "main_hops": [{"hop": 1, "between_forms": ["A", "A"], "atoms_that_move_A": [["F", 1.58]], "F_at_the_top": {"neighbours_A": {"Mo": [1.99, 1.99, 2.07, 2.35, 2.36]}, "next_atom_beyond_those_A": 2.78, "Voronoi_volume_A3": 11.0, "Bader_charge_e": -0.83}, "top_over_its_two_ends_eV": {"r²SCAN": [0.22, 0.22]}, "top_over_the_lowest_form_eV": {"r²SCAN": 0.22}}], "lowest_route_in_any_direction": {"hops_in_a_repeat": 2, "repeat_A": 3.15, "highest_hop": 1, "migration_barrier_eV": {"r²SCAN": 0.22, "PBEsol": 0.24, "RPBE": 0.21}}}], "at_the_interface": [{"defect": "F on a site", "searched": {"PET-MAD": {"starts": 27, "forms": 12}, "r²SCAN": {"forms": 3}}, "forms": [{"form": "A", "F": {"height_A": -1.75, "neighbours_A": {"Mo": [2.09, 2.26, 2.33]}, "next_atom_beyond_those_A": 2.63, "Voronoi_volume_A3": 16.5, "from_the_nearest_Mo_site_A": 1.0, "Bader_charge_e": -0.79}, "over_the_lowest_form_eV": {"r²SCAN": 0.0}}, {"form": "B", "F": {"height_A": -1.64, "neighbours_A": {"Mo": [2.12, 2.27, 2.34, 2.39]}, "next_atom_beyond_those_A": 2.9, "Voronoi_volume_A3": 15.9, "from_the_nearest_Mo_site_A": 0.9, "Bader_charge_e": -0.78}, "over_the_lowest_form_eV": {"r²SCAN": 0.03}}, {"form": "C", "F": {"height_A": -1.67, "neighbours_A": {"Mo": [2.1, 2.29, 2.31, 2.41]}, "next_atom_beyond_those_A": 2.91, "Voronoi_volume_A3": 15.9, "from_the_nearest_Mo_site_A": 0.9, "Bader_charge_e": -0.78}, "over_the_lowest_form_eV": {"r²SCAN": 0.06}}], "lowest_form_over_the_lowest_state_of_F_here_eV": {"r²SCAN": 0.27, "PBEsol": 0.08, "RPBE": 0.13}}, {"defect": "F in place of Mo, with one Mo vacancy", "not_calculated": "The learned potential put this defect's forms, and any routes that it found, over 1 eV above another's."}, {"defect": "F as an interstitial", "searched": {"PET-MAD": {"starts": 182, "forms": 39, "paths": 231}, "r²SCAN": {"forms": 13, "paths": 17, "further_tops_looked_at": 24}}, "forms": [{"form": "A", "F": {"height_A": -0.45, "neighbours_A": {"Si": [1.68]}, "next_atom_beyond_those_A": 2.36, "Voronoi_volume_A3": 14.4, "Bader_charge_e": -0.94}, "over_the_lowest_form_eV": {"r²SCAN": 0.0}}, {"form": "B", "F": {"height_A": -0.44, "neighbours_A": {"Si": [1.68]}, "next_atom_beyond_those_A": 2.33, "Voronoi_volume_A3": 14.2, "Bader_charge_e": -0.94}, "over_the_lowest_form_eV": {"r²SCAN": 0.04}}, {"form": "C", "F": {"height_A": -0.74, "neighbours_A": {"Mo": [2.19, 2.23, 2.26], "Si": [2.48, 2.52, 2.52]}, "next_atom_beyond_those_A": 2.89, "Voronoi_volume_A3": 12.8, "Bader_charge_e": -0.82}, "over_the_lowest_form_eV": {"r²SCAN": 0.15}}, {"form": "D", "F": {"height_A": -0.79, "neighbours_A": {"Mo": [2.18, 2.22, 2.23]}, "next_atom_beyond_those_A": 2.45, "Voronoi_volume_A3": 12.9, "Bader_charge_e": -0.83}, "over_the_lowest_form_eV": {"r²SCAN": 0.18}}, {"form": "E", "F": {"height_A": -0.84, "neighbours_A": {"Mo": [2.21, 2.25, 2.26]}, "next_atom_beyond_those_A": 2.56, "Voronoi_volume_A3": 13.3, "Bader_charge_e": -0.82}, "atoms_between_sites": ["F", "Mo"], "over_the_lowest_form_eV": {"r²SCAN": 0.42}}, {"form": "F", "F": {"height_A": -0.41, "neighbours_A": {"Si": [1.69]}, "next_atom_beyond_those_A": 2.27, "Voronoi_volume_A3": 13.7, "Bader_charge_e": -0.94}, "over_the_lowest_form_eV": {"r²SCAN": 0.42}}, {"form": "G", "F": {"height_A": -1.22, "neighbours_A": {"Mo": [2.19, 2.23, 2.27, 2.39, 2.61], "Si": [2.82, 2.85, 2.86]}, "next_atom_beyond_those_A": 3.25, "Voronoi_volume_A3": 13.4, "Bader_charge_e": -0.81}, "over_the_lowest_form_eV": {"r²SCAN": 0.55}}, {"form": "H", "F": {"height_A": -0.45, "neighbours_A": {"Si": [1.7]}, "next_atom_beyond_those_A": 2.3, "Voronoi_volume_A3": 14.3, "Bader_charge_e": -0.94}, "atoms_between_sites": ["F", "Mo"], "host_atoms_well_off_their_sites": 1, "over_the_lowest_form_eV": {"r²SCAN": 0.73}}, {"form": "I", "F": {"height_A": -0.38, "neighbours_A": {"Si": [1.69]}, "next_atom_beyond_those_A": 2.27, "Voronoi_volume_A3": 13.4, "Bader_charge_e": -0.94}, "over_the_lowest_form_eV": {"r²SCAN": 1.0}}, {"form": "J", "F": {"height_A": -1.65, "neighbours_A": {"Mo": [2.14, 2.22, 2.24, 2.26, 2.26]}, "next_atom_beyond_those_A": 2.68, "Voronoi_volume_A3": 12.6, "Bader_charge_e": -0.82}, "over_the_lowest_form_eV": {"r²SCAN": 1.16}}], "lowest_form_over_the_lowest_state_of_F_here_eV": {"r²SCAN": 0.0, "PBEsol": 0.0, "RPBE": 0.0}, "main_hops": [{"hop": 1, "between_forms": ["A", "E"], "atoms_that_move_A": [["F", 1.98], ["Mo", 0.84]], "F_at_the_top": {"height_A": -0.51, "neighbours_A": {"Si": [1.85]}, "next_atom_beyond_those_A": 2.36, "Voronoi_volume_A3": 13.5, "Bader_charge_e": -0.93}, "top_over_its_two_ends_eV": {"r²SCAN": [1.16, 0.75]}, "top_over_the_lowest_form_eV": {"r²SCAN": 1.16}}, {"hop": 2, "between_forms": ["F", "C"], "atoms_that_move_A": [["F", 1.81]], "F_at_the_top": {"height_A": -0.45, "neighbours_A": {"Si": [1.77]}, "next_atom_beyond_those_A": 2.21, "Voronoi_volume_A3": 13.2, "Bader_charge_e": -0.95}, "top_over_its_two_ends_eV": {"r²SCAN": [0.95, 1.22]}, "top_over_the_lowest_form_eV": {"r²SCAN": 1.37}}, {"hop": 3, "between_forms": ["H", "D"], "atoms_that_move_A": [["F", 2.14], ["Mo", 0.97]], "F_at_the_top": {"height_A": -0.47, "neighbours_A": {"Si": [1.77]}, "next_atom_beyond_those_A": 2.21, "Voronoi_volume_A3": 13.6, "Bader_charge_e": -0.95}, "top_over_its_two_ends_eV": {"r²SCAN": [0.64, 1.2]}, "top_over_the_lowest_form_eV": {"r²SCAN": 1.38}}, {"hop": 4, "between_forms": ["I", "C"], "atoms_that_move_A": [["F", 1.82]], "F_at_the_top": {"height_A": -0.37, "neighbours_A": {"Si": [1.75]}, "next_atom_beyond_those_A": 2.32, "Voronoi_volume_A3": 13.3, "Bader_charge_e": -0.95}, "top_over_its_two_ends_eV": {"r²SCAN": [0.4, 1.25]}, "top_over_the_lowest_form_eV": {"r²SCAN": 1.4}}, {"hop": 5, "between_forms": ["J", "D"], "atoms_that_move_A": [["F", 2.06]], "F_at_the_top": {"height_A": -1.45, "neighbours_A": {"Mo": [2.04, 2.07, 2.12]}, "next_atom_beyond_those_A": 2.62, "Voronoi_volume_A3": 13.5, "Bader_charge_e": -0.81}, "top_over_its_two_ends_eV": {"r²SCAN": [0.26, 1.24]}, "top_over_the_lowest_form_eV": {"r²SCAN": 1.42}}, {"hop": 6, "between_forms": ["J", "F"], "atoms_that_move_A": [["F", 1.25]], "F_at_the_top": {"height_A": -1.08, "neighbours_A": {"Mo": [2.13, 2.25, 2.31, 2.49, 2.72], "Si": [2.26]}, "next_atom_beyond_those_A": 3.0, "Voronoi_volume_A3": 13.7, "Bader_charge_e": -0.85}, "top_over_its_two_ends_eV": {"r²SCAN": [0.28, 1.02]}, "top_over_the_lowest_form_eV": {"r²SCAN": 1.44}}, {"hop": 7, "between_forms": ["E", "H"], "atoms_that_move_A": [["F", 1.56], ["Mo", 1.12], ["Mo", 0.85]], "F_at_the_top": {"height_A": -0.47, "neighbours_A": {"Si": [1.78]}, "next_atom_beyond_those_A": 2.23, "Voronoi_volume_A3": 13.5, "Bader_charge_e": -0.93}, "top_over_its_two_ends_eV": {"r²SCAN": [1.12, 0.8]}, "top_over_the_lowest_form_eV": {"r²SCAN": 1.53}}, {"hop": 8, "between_forms": ["G", "I"], "atoms_that_move_A": [["F", 1.99]], "F_at_the_top": {"height_A": -0.33, "neighbours_A": {"Si": [1.73]}, "next_atom_beyond_those_A": 2.21, "Voronoi_volume_A3": 13.0, "Bader_charge_e": -0.95}, "top_over_its_two_ends_eV": {"r²SCAN": [1.23, 0.78]}, "top_over_the_lowest_form_eV": {"r²SCAN": 1.78}}], "lowest_route_along_[-111]": {"hops_in_a_repeat": 5, "repeat_A": {"[-111]": 5.46, "[1-12]": 0.0}, "highest_hop": 6, "migration_barrier_eV": {"r²SCAN": 1.44, "PBEsol": 1.21, "RPBE": 1.33}}, "lowest_route_along_[1-12]": {"hops_in_a_repeat": 6, "repeat_A": {"[-111]": 2.73, "[1-12]": 7.72}, "highest_hop": 8, "migration_barrier_eV": {"r²SCAN": 1.78, "PBEsol": 1.75, "RPBE": 1.61}}}], "result": {"in the perfect crystal": {"carried_in_r²SCAN_by": "F as an interstitial", "activation_energy_eV": {"r²SCAN": 0.57, "PBEsol": 0.65, "RPBE": 0.71}}, "along [-111]": {"carried_in_r²SCAN_by": "F as an interstitial", "activation_energy_eV": {"r²SCAN": 1.44, "PBEsol": 1.21, "RPBE": 1.33}}, "along [1-12]": {"carried_in_r²SCAN_by": "F as an interstitial", "activation_energy_eV": {"r²SCAN": 1.78, "PBEsol": 1.75, "RPBE": 1.61}}, "segregation_energy_eV_negative_if_bound": {"r²SCAN": -2.75, "PBEsol": -2.37, "RPBE": -2.45}, "easiest_top_over_the_lowest_state_in_the_perfect_crystal_eV": {"r²SCAN": -1.31, "PBEsol": -1.16, "RPBE": -1.13}, "easiest_direction_less_the_perfect_crystal_eV": {"r²SCAN": 0.87, "PBEsol": 0.56, "RPBE": 0.62}, "agreement": "The methods agree on the sign. In r²SCAN, PBEsol and RPBE the activation energy is higher along the interface. They span 0.31 eV, or 36% of the largest.", "with_the_segregation_energy_counted": {"about": "That difference plus the segregation energy is the change in the activation energy of the flux of F, while it's dilute and in equilibrium with the perfect crystal. A strongly bound one soon fills its sites, and then gains less.", "easiest_direction_less_the_perfect_crystal_eV": {"r²SCAN": -1.88, "PBEsol": -1.81, "RPBE": -1.84}, "agreement": "The methods agree on the sign. In r²SCAN, PBEsol and RPBE that flux has a lower activation energy along the interface. They span 0.07 eV, or 4% of the largest."}, "log10_rates": {"about": "The common logarithm of (kT/h) exp(−E/kT), per second, with that activation energy as E. The prefactor is assumed, and entropies and correlation are left out, so it may be off by a few powers of ten.", "at_100_C": {"easiest direction": {"r²SCAN": -6.6, "PBEsol": -3.5, "RPBE": -5.1, "spread": 3.1}, "perfect crystal": {"r²SCAN": 5.2, "PBEsol": 4.1, "RPBE": 3.3, "spread": 1.9}}, "at_400_C": {"easiest direction": {"r²SCAN": 2.4, "PBEsol": 4.1, "RPBE": 3.2, "spread": 1.7}, "perfect crystal": {"r²SCAN": 8.9, "PBEsol": 8.3, "RPBE": 7.8, "spread": 1.1}}}}, "structures": {"of": "F as an interstitial, at the interface, relaxed in r²SCAN", "cell_A": [[-2.7286, 7.7175, 0.0], [-10.9142, 0.0, 0.0], [0.1092, -0.5503, 23.1472]], "interface_at_z_A": 11.57, "symbols": "Mo Mo Mo Mo Mo Mo Mo Mo Mo Mo Mo Mo Si Si Si Si Si Si Si Si Si Si C C C C C C C C C C Mo Mo Mo Mo Mo Mo Mo Mo Mo Mo Mo Mo Mo Mo Mo Mo Mo Mo Mo Mo Mo Mo Mo Mo Mo Mo Mo Mo Mo Mo Mo Mo Mo Mo Mo Mo Mo Mo Mo Mo Mo Mo Mo Mo Mo Mo Mo Mo Si Si Si Si Si Si Si Si Si Si C C C C C C C C C C Si Si Si Si Si Si Si Si Si Si C C C C C C C C C C Si Si Si Si Si Si Si Si Si Si C C C C C C C C C C Mo Mo Mo Mo Mo Mo Mo Mo Mo Mo F", "lowest_form_A": [[1.3, -2.69, 22.59], [3.32, -7.82, 22.62], [2.3, -5.28, 22.69], [4.06, -2.7, 22.7], [6.01, -7.83, 22.69], [5.06, -5.27, 22.64], [6.76, -2.69, 22.59], [8.78, -7.82, 22.62], [7.76, -5.28, 22.69], [9.51, -2.7, 22.7], [11.47, -7.83, 22.69], [10.52, -5.27, 22.64], [2.73, -4.57, 20.08], [2.73, -1.49, 20.02], [5.46, -6.15, 20.09], [5.44, -3.02, 20.08], [8.15, -7.68, 20.03], [8.19, -4.57, 20.08], [8.18, -1.49, 20.02], [10.92, -6.15, 20.09], [10.9, -3.02, 20.08], [2.69, -7.68, 20.03], [3.64, -3.02, 20.58], [6.36, -7.69, 20.55], [6.38, -4.57, 20.77], [6.39, -1.48, 20.67], [9.07, -6.13, 20.8], [9.09, -3.02, 20.58], [11.82, -7.69, 20.55], [11.84, -4.57, 20.77], [0.93, -1.48, 20.67], [3.62, -6.13, 20.8], [11.27, -3.41, 1.7], [10.39, -0.84, 1.71], [12.22, -5.98, 1.67], [3.08, -3.43, 1.66], [2.17, -0.86, 1.7], [4.02, -6.0, 1.71], [5.82, -3.41, 1.7], [4.93, -0.84, 1.71], [6.76, -5.98, 1.67], [8.54, -3.43, 1.66], [7.63, -0.86, 1.7], [9.48, -6.0, 1.71], [10.37, -4.69, 3.89], [9.45, -2.11, 3.92], [11.27, -7.26, 3.92], [2.18, -4.7, 3.91], [1.28, -2.12, 3.91], [3.08, -7.27, 3.9], [4.9, -4.69, 3.9], [4.0, -2.11, 3.91], [5.81, -7.26, 3.92], [7.63, -4.69, 3.9], [6.73, -2.12, 3.9], [8.54, -7.26, 3.9], [9.43, -5.96, 6.12], [8.56, -3.4, 6.1], [7.61, -0.81, 6.11], [12.17, -5.97, 6.12], [11.25, -3.4, 6.11], [10.35, -0.82, 6.13], [3.98, -5.97, 6.15], [3.09, -3.41, 6.11], [2.15, -0.82, 6.1], [6.7, -5.96, 6.11], [5.8, -3.41, 6.12], [4.88, -0.82, 6.13], [8.42, -7.2, 8.37], [7.65, -4.62, 8.31], [6.76, -2.11, 8.25], [11.15, -7.21, 8.4], [10.33, -4.66, 8.35], [9.48, -2.04, 8.4], [2.99, -7.28, 8.41], [2.19, -4.7, 8.33], [1.28, -2.18, 8.3], [5.69, -7.19, 8.38], [4.86, -4.67, 8.37], [4.01, -2.05, 8.33], [2.74, -7.72, 12.58], [2.71, -4.64, 12.52], [2.71, -1.56, 12.53], [5.44, -6.2, 12.53], [5.44, -3.09, 12.8], [8.21, -7.72, 12.55], [8.18, -4.63, 12.53], [8.17, -1.55, 12.53], [10.91, -6.17, 12.56], [10.89, -3.08, 12.51], [3.64, -6.17, 13.15], [3.64, -3.1, 13.18], [6.37, -7.73, 13.16], [6.36, -4.64, 13.17], [6.37, -1.55, 13.2], [9.1, -6.17, 13.18], [9.09, -3.09, 13.15], [11.83, -7.72, 13.17], [11.82, -4.62, 13.16], [0.91, -1.54, 13.18], [0.9, -1.53, 15.06], [3.63, -6.16, 15.05], [3.62, -3.08, 15.08], [6.36, -7.71, 15.05], [6.36, -4.64, 15.08], [6.37, -1.52, 15.09], [9.09, -6.15, 15.06], [9.09, -3.07, 15.05], [11.82, -7.7, 15.06], [11.81, -4.61, 15.05], [4.55, -7.69, 15.65], [4.54, -4.62, 15.67], [4.55, -1.53, 15.67], [7.28, -6.17, 15.67], [7.28, -3.08, 15.66], [10.01, -7.69, 15.66], [10.0, -4.61, 15.66], [10.01, -1.53, 15.66], [12.73, -6.16, 15.66], [1.81, -3.08, 15.66], [1.81, -3.06, 17.56], [4.55, -7.68, 17.55], [4.54, -4.6, 17.57], [4.54, -1.52, 17.57], [7.27, -6.15, 17.57], [7.28, -3.06, 17.56], [10.01, -7.68, 17.56], [10.0, -4.59, 17.57], [10.0, -1.52, 17.56], [12.72, -6.14, 17.56], [2.72, -1.51, 18.12], [5.45, -6.13, 18.18], [5.47, -3.06, 18.17], [8.2, -7.68, 18.15], [8.18, -4.61, 18.18], [8.18, -1.52, 18.12], [10.9, -6.13, 18.18], [10.93, -3.06, 18.17], [2.74, -7.68, 18.15], [2.72, -4.61, 18.18], [9.0, -3.17, 10.6], [3.08, -3.11, 10.43], [6.59, -1.12, 10.44], [0.78, -1.45, 10.58], [6.57, -7.79, 10.65], [12.0, -7.77, 10.67], [9.26, -6.1, 10.54], [3.7, -6.13, 10.58], [6.57, -5.12, 10.52], [11.75, -4.65, 10.58], [5.46, -3.08, 11.12]], "top_of_the_easiest_route_A": [[1.3, -2.69, 22.59], [3.32, -7.82, 22.62], [2.3, -5.28, 22.69], [4.06, -2.7, 22.7], [6.01, -7.83, 22.69], [5.06, -5.27, 22.64], [6.76, -2.69, 22.59], [8.78, -7.82, 22.62], [7.76, -5.28, 22.69], [9.51, -2.7, 22.7], [11.47, -7.83, 22.69], [10.52, -5.27, 22.64], [2.73, -4.57, 20.08], [2.73, -1.49, 20.02], [5.46, -6.15, 20.09], [5.44, -3.02, 20.08], [8.15, -7.68, 20.03], [8.19, -4.57, 20.08], [8.18, -1.49, 20.02], [10.92, -6.15, 20.09], [10.9, -3.02, 20.08], [2.69, -7.68, 20.03], [3.64, -3.02, 20.58], [6.36, -7.69, 20.55], [6.38, -4.57, 20.77], [6.39, -1.48, 20.67], [9.07, -6.13, 20.8], [9.09, -3.02, 20.58], [11.82, -7.69, 20.55], [11.84, -4.57, 20.77], [0.93, -1.48, 20.67], [3.62, -6.13, 20.8], [11.29, -3.42, 1.7], [10.41, -0.86, 1.72], [12.24, -5.99, 1.68], [3.1, -3.45, 1.67], [2.2, -0.88, 1.71], [4.05, -6.01, 1.71], [5.84, -3.42, 1.71], [4.96, -0.86, 1.72], [6.78, -6.0, 1.68], [8.56, -3.45, 1.67], [7.65, -0.88, 1.71], [9.5, -6.01, 1.72], [10.41, -4.73, 3.91], [9.5, -2.15, 3.93], [11.31, -7.3, 3.93], [2.22, -4.72, 3.91], [1.33, -2.16, 3.9], [3.13, -7.3, 3.91], [4.95, -4.72, 3.91], [4.04, -2.14, 3.93], [5.86, -7.3, 3.94], [7.67, -4.73, 3.92], [6.78, -2.16, 3.92], [8.58, -7.3, 3.92], [9.48, -6.0, 6.14], [8.61, -3.46, 6.14], [7.69, -0.86, 6.14], [12.23, -6.02, 6.11], [11.33, -3.47, 6.14], [10.44, -0.89, 6.11], [4.04, -6.0, 6.12], [3.16, -3.45, 6.12], [2.23, -0.86, 6.12], [6.78, -6.0, 6.14], [5.88, -3.44, 6.15], [4.97, -0.87, 6.14], [8.55, -7.33, 8.42], [7.73, -4.74, 8.41], [6.86, -2.24, 8.41], [11.31, -7.31, 8.24], [10.43, -4.73, 8.35], [9.58, -2.14, 8.36], [3.08, -7.31, 8.36], [2.28, -4.75, 8.36], [1.41, -2.24, 8.34], [5.77, -7.25, 8.36], [4.95, -4.72, 8.39], [4.12, -2.08, 8.38], [2.68, -7.64, 12.53], [2.66, -4.57, 12.52], [2.65, -1.48, 12.54], [5.4, -6.12, 12.54], [5.34, -3.04, 12.56], [8.1, -7.67, 12.59], [8.06, -4.55, 12.56], [8.07, -1.5, 12.5], [10.75, -6.08, 12.71], [10.81, -2.97, 12.5], [3.58, -6.1, 13.14], [3.55, -3.03, 13.18], [6.29, -7.66, 13.2], [6.28, -4.57, 13.18], [6.29, -1.5, 13.18], [8.97, -6.1, 13.21], [9.01, -3.02, 13.15], [11.73, -7.63, 13.08], [11.73, -4.56, 13.11], [0.83, -1.46, 13.19], [0.86, -1.48, 15.06], [3.59, -6.11, 15.04], [3.58, -3.03, 15.06], [6.31, -7.66, 15.07], [6.3, -4.58, 15.07], [6.31, -1.5, 15.06], [9.02, -6.11, 15.08], [9.04, -3.03, 15.04], [11.76, -7.66, 15.02], [11.76, -4.57, 15.04], [4.5, -7.65, 15.66], [4.49, -4.57, 15.67], [4.51, -1.49, 15.66], [7.21, -6.12, 15.68], [7.23, -3.04, 15.65], [9.96, -7.66, 15.64], [9.95, -4.57, 15.66], [9.96, -1.48, 15.64], [12.68, -6.12, 15.63], [1.77, -3.04, 15.65], [1.78, -3.04, 17.55], [4.52, -7.66, 17.55], [4.51, -4.57, 17.57], [4.52, -1.5, 17.56], [7.23, -6.12, 17.58], [7.25, -3.04, 17.55], [9.98, -7.66, 17.55], [9.97, -4.57, 17.57], [9.97, -1.49, 17.55], [12.69, -6.12, 17.55], [2.7, -1.49, 18.12], [5.42, -6.11, 18.19], [5.45, -3.04, 18.17], [8.18, -7.66, 18.15], [8.16, -4.59, 18.18], [8.16, -1.49, 18.12], [10.88, -6.11, 18.17], [10.9, -3.04, 18.16], [2.72, -7.66, 18.14], [2.69, -4.59, 18.17], [8.92, -3.13, 10.6], [3.49, -3.07, 10.58], [6.12, -1.49, 10.66], [0.86, -1.39, 10.57], [6.52, -7.72, 10.62], [12.13, -8.13, 10.52], [8.82, -6.1, 10.72], [3.72, -6.06, 10.6], [6.27, -4.49, 10.62], [11.95, -4.17, 10.58], [-2.53, 1.46, 10.49]]}, "run_times": ["search for forms and paths on the learned potential PET-MAD, 22 runs (127 to 151 atoms): 2 to 3,185 s each on 8 vCPUs (AMD EPYC, Intel Xeon).", "search for forms and paths on the learned potential PET-MAD, 2 runs (149 to 151 atoms): 2,270 to 6,483 s each on 16 vCPUs (AMD EPYC).", "force constants on the learned potential PET-MAD, from which DFT's optimiser starts, 14 runs (150 to 151 atoms): 32 to 166 s each on 8 vCPUs (AMD EPYC, Intel Xeon).", "r²SCAN relaxations of forms, paths and saddles in the DFT code, 16 runs (150 to 151 atoms): 17 to 171 s each on one H100.", "r²SCAN single point, with a search for lower electronic states, in the DFT code, 21 runs (150 to 151 atoms): 42 to 67 s each on one H100.", "PBEsol stresses of the perfect crystal, for its lattice, in the DFT code (1 atoms): 5 s on 16 vCPUs (AMD EPYC).", "PBEsol single point, with a search for lower electronic states, in the DFT code, 7 runs (150 to 151 atoms): 23 to 36 s each on one H100.", "RPBE stresses of the perfect crystal, for its lattice, in the DFT code (1 atoms): 4 s on 16 vCPUs (AMD EPYC).", "RPBE single point, with a search for lower electronic states, in the DFT code, 7 runs (150 to 151 atoms): 23 to 36 s each on one H100.", "r²SCAN single point, with a search for lower electronic states, in the DFT code, 2 runs (128 to 150 atoms): 310 to 788 s each on 16 vCPUs (AMD EPYC, Intel Xeon 6975P-C).", "PBEsol single point, with a search for lower electronic states, in the DFT code, 2 runs (128 to 150 atoms): 219 to 371 s each on 16 vCPUs (AMD EPYC, Intel Xeon).", "RPBE single point, with a search for lower electronic states, in the DFT code, 2 runs (128 to 150 atoms): 174 to 601 s each on 16 vCPUs (AMD EPYC, AMD EPYC 9755).", "r²SCAN relaxations of forms, paths and saddles in the DFT code, 5 runs (128 to 129 atoms): 167 to 775 s each on 16 vCPUs (AMD EPYC).", "r²SCAN single point, with a search for lower electronic states, in the DFT code, 3 runs (128 to 129 atoms): 37 to 40 s each on one H200.", "PBEsol single point, with a search for lower electronic states, in the DFT code, 3 runs (128 to 129 atoms): 29 to 32 s each on one H200.", "RPBE single point, with a search for lower electronic states, in the DFT code, 3 runs (128 to 129 atoms): 16 to 25 s each on one H200.", "r²SCAN relaxations of forms, paths and saddles in the DFT code, in which at least one calculation stopped for want of memory, 5 runs: 123 to 433 s each on 8 vCPUs (AMD EPYC).", "r²SCAN relaxations of forms, paths and saddles in the DFT code (129 atoms): 398 s on 32 vCPUs (AMD EPYC)."]}